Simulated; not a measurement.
{"property": "local vibrational modes of a defect", "host": "4H-SiC", "formula": "SiC", "defect": "C on a site of Si paired with vanadium (V, which isn't a vacancy) on a site of Si", "symbol": "C_Si–V_Si", "charge": "0", "space_group_of_the_host": "P6_3mc", "series": ["Local modes of C on a site of Si paired with another defect, in 4H-SiC", "Local modes of C_Si–V_Si in 4H-SiC, by charge", "Local modes of C_Si–V_Si(0) across hosts"], "method": "Every value is calculated by DFT, and not measured, in the plane-wave PAW program VASP 6.6.1, and is in the meta-GGA r²SCAN unless it's under another method's name. The cell has 160 sites, on the lattice of r²SCAN in our DFT code, with one mean-value k-point, a cutoff of 500 eV and the PAW files C_GW_new, Si and V_sv_GW. Each run began with a rough one in PBEsol. The form and spin that it starts from were the lowest at this charge in HSE06, in a search of many sites, shapes and spins in our DFT code, on an earlier build, in which this charge is stable for some Fermi levels. That leaves out states whose carrier spreads into the host's bands. Such a search misses a lower form in about 4% of cases. r²SCAN relaxed that start, and moved the light atom (C#1) by ±0.02 Å along three axes. The other force constants began as the perfect supercell's in r²SCAN, with guessed springs for new bonds. Those that a local mode needs were then calculated, by further moves along it, until at least 95% of it lay along calculated moves. That analysis is by our own code. To compare methods, r²SCAN, the screened hybrid HSE06 and the GGAs PBEsol and RPBE were each set to relax the defect in a cell of 96 sites with one k-point, and to move it there along the highest of those modes, up to three (only the highest of a degenerate set), allowing for a small change in their shape. All keep that one lattice. Each method's own would change its values. There is no dispersion term, spin–orbit coupling, temperature or zero-point expansion of the lattice.", "lab_check": "For modes of heavier atoms, r²SCAN passed a check against 45 measured lines in semiconductors, with none in an oxide. It found no mode for one. Its harmonic values of the rest were 2.0% off on average and 9% at worst, and its changes between defects in one host were 8% off, with the right sign in 269 of the 270 that were over 3%. HSE06 was about 2% off, and PBEsol and RPBE 3 to 4% too low. Over both H and heavier atoms, 45 isotope shifts were 4.6% off. Most of the measured lines were read in abstracts, reviews and tables, and no mode in a gap of the host's bands was among them.", "known_error": "Most defects' modes in such crystals differ by under 3% between this cell and a smaller one. But among those for which the smaller was given up, as here, they differed by up to 15%, and no cell larger than this one was tried. Harder PAW files at 950 eV changed 115 defects' modes by 0.5% on average and 7% at most. Moving every atom changed three defects' by at most 0.2%. A mode near a band's edge can count as local in one cell and not in another, and one can be missed if it's weakly localised, above all in a gap, or if it lies mostly on a displaced neighbour. Under 1,000 cm⁻¹ HSE06's values, which come from its forces, are now and then rough. ", "definitions": "A local mode here lies outside the perfect crystal's phonon bands (over 1% above their top, or in a gap and 2.5% clear of them), and has at least 30% of its kinetic energy on the light atoms and their neighbours. The defect's other atoms may have modes of their own, which are given apart, and only where they were calculated and lie over 2% above the bands. The point group is that of the atoms within about 3 Å of the defect, to 0.05 Å. Modes that it makes degenerate are given as one, at their mean, since the cell's shape and its k-points can split them, and can lower the point group too. Wavenumbers are harmonic unless they're called anharmonic, and are for each element's commonest isotope. Whether a mode shows in infrared absorption or Raman scattering isn't calculated. A light atom's force constants and own wavenumbers are with every other atom held, along its three principal axes, and aren't lines of a spectrum. Its quartiles are those of the wavenumbers among which its kinetic energy along that axis is shared once all atoms move. Inside the host's bands these are rough, since they rest mostly on the perfect crystal's force constants, and are no sharp lines. A small v is a vacancy.", "notes": ["A smaller cell, of 96 sites, was tried first and given up. A light atom's bond came out 0.9% off the search's.", "HSE06 has no value for a mode that may mix strongly with others in that method, or that it found unstable.", "PBEsol has no value for a mode that may mix strongly with others in that method, or that it found unstable.", "RPBE has no value for a mode that may mix strongly with others in that method, or that it found unstable."], "structure_in_r²SCAN": {"shape": "One V lies on a 4-fold site of Si, with 4 C at 1.97 to 1.99 Å. One C lies on a 4-fold site of Si, with 4 C at 1.63 to 1.68 Å. Those two atoms are 3.07 Å apart.", "point_group": "C1", "atoms_Å": {"C#1": "0.000 0.000 0.000", "C#2": "1.303 0.795 -0.564", "C#3": "-1.361 0.786 -0.559", "C#4": "0.026 -0.003 1.680", "C#5": "0.030 -1.588 -0.563", "V#6": "3.066 0.007 -0.074", "C#7": "3.122 0.016 1.912", "C#8": "4.734 0.913 -0.655"}, "largest_force_left_eV/Å": 0.009}, "electrons_in_r²SCAN": {"net_spin_μB": 1, "moments_in_the_atoms'_spheres_μB": {"V#6": 0.87}, "least_gap_within_one_spin_at_the_k_point_eV": 0.87, "energies_of_other_net_spins_above_it_unrelaxed_with_96_sites_and_one_k_point_eV": {"3 μB": 1.93}}, "top_of_the_host's_phonon_bands_in_r²SCAN": "956 cm⁻¹, from the force constants of a perfect cell of 160 sites. Those lack the long-range field of the longest longitudinal optical waves, which may lie higher, or in a gap. Without that field a gap among the optical bands can also close, and a mode in it then isn't listed.", "local_modes": [{"r²SCAN_wavenumber_cm⁻¹": 710, "degeneracy": 1, "lies": "in the gap between the host's phonon bands, from 627 to 740 cm⁻¹", "motion": "It's mostly a motion of other atoms, with under a tenth of its kinetic energy on C#1.", "shares_of_its_kinetic_energy": {"C#3": 0.34, "C#4": 0.13, "C#5": 0.09, "C#1": 0.06, "C#2": 0.04}, "moves_for_a_longest_of_1": {"C#1": "0.43 -0.03 0.01", "C#2": "-0.35 -0.04 -0.02", "C#3": "-0.78 0.44 -0.43", "C#4": "0.34 0.00 0.51", "C#5": "0.36 -0.37 -0.05", "C#7": "0.00 -0.06 0.11", "C#8": "-0.05 -0.05 0.09"}, "changes_of_bonds_with_those_moves": {"C#1–C#2": -0.61, "C#1–C#3": 1.36, "C#1–C#4": 0.5, "C#1–C#5": 0.34}, "isotopes_in_r²SCAN": [{"change": "¹³C in place of ¹²C at C#1", "wavenumber_cm⁻¹": 709, "shift_cm⁻¹": -1.6}, {"change": "¹³C in place of ¹²C at C#3", "wavenumber_cm⁻¹": 704, "shift_cm⁻¹": -6.6}], "by_method_with_96_sites_and_one_k_point_cm⁻¹": {"r²SCAN": 706, "HSE06": 733, "PBEsol": 717, "RPBE": 718}, "methods'_range_as_%_of_their_mean": 3.7}, {"r²SCAN_wavenumber_cm⁻¹": 701, "degeneracy": 1, "lies": "in the gap between the host's phonon bands, from 627 to 740 cm⁻¹", "shares_of_its_kinetic_energy": {"C#4": 0.27, "C#1": 0.13, "C#3": 0.12, "C#5": 0.11, "C#2": 0.07, "C#8": 0.04}, "moves_for_a_longest_of_1": {"C#1": "-0.14 0.28 -0.61", "C#2": "0.02 0.02 0.49", "C#3": "0.57 -0.32 -0.17", "C#4": "-0.22 0.02 0.97", "C#5": "0.07 -0.10 -0.61", "V#6": "0.03 0.06 -0.01", "C#7": "-0.10 -0.05 0.07", "C#8": "-0.32 -0.18 0.12"}, "changes_of_bonds_with_those_moves": {"C#1–C#2": -0.38, "C#1–C#3": -1.01, "C#1–C#4": 1.59, "C#1–C#5": 0.36}, "isotopes_in_r²SCAN": [{"change": "¹³C in place of ¹²C at C#1", "wavenumber_cm⁻¹": 698, "shift_cm⁻¹": -3.1}, {"change": "¹³C in place of ¹²C at C#4", "wavenumber_cm⁻¹": 694, "shift_cm⁻¹": -7.6}], "by_method_with_96_sites_and_one_k_point_cm⁻¹": {"r²SCAN": 688, "HSE06": 711, "RPBE": 697}, "methods'_range_as_%_of_their_mean": 3.2}, {"r²SCAN_wavenumber_cm⁻¹": 697, "degeneracy": 1, "lies": "in the gap between the host's phonon bands, from 627 to 740 cm⁻¹", "motion": "It's mostly a motion of other atoms, with under a tenth of its kinetic energy on C#1.", "shares_of_its_kinetic_energy": {"C#2": 0.21, "C#3": 0.12, "C#5": 0.1, "C#8": 0.09, "C#4": 0.08, "C#1": 0.07, "V#6": 0.02}, "moves_for_a_longest_of_1": {"C#1": "0.12 0.59 -0.05", "C#2": "0.21 -0.92 -0.32", "C#3": "0.42 0.57 0.29", "C#4": "0.27 0.46 0.32", "C#5": "-0.49 -0.48 -0.20", "V#6": "-0.13 -0.08 -0.02", "C#7": "0.10 -0.04 -0.03", "C#8": "0.47 0.40 -0.24"}, "changes_of_bonds_with_those_moves": {"C#1–C#2": -0.57, "C#1–C#3": -0.37, "C#1–C#4": 0.37, "C#1–C#5": 1.04}, "isotopes_in_r²SCAN": [{"change": "¹³C in place of ¹²C at C#1", "wavenumber_cm⁻¹": 695, "shift_cm⁻¹": -2.5}]}, {"r²SCAN_wavenumber_cm⁻¹": 689, "degeneracy": 1, "lies": "in the gap between the host's phonon bands, from 627 to 740 cm⁻¹", "motion": "It's mostly a motion of other atoms, with under a tenth of its kinetic energy on C#1.", "shares_of_its_kinetic_energy": {"C#8": 0.25, "C#5": 0.13, "C#7": 0.11, "C#2": 0.08, "C#3": 0.07, "C#1": 0.06, "V#6": 0.04, "C#4": 0.02}, "moves_for_a_longest_of_1": {"C#1": "-0.19 0.24 0.40", "C#2": "-0.17 0.11 -0.53", "C#3": "0.08 -0.12 0.49", "C#4": "0.15 0.19 -0.14", "C#5": "-0.08 -0.72 0.04", "V#6": "0.15 0.03 -0.10", "C#7": "0.05 -0.08 0.66", "C#8": "-0.76 -0.47 0.45"}, "changes_of_bonds_with_those_moves": {"C#1–C#2": 0.27, "C#1–C#3": -0.42, "C#1–C#4": -0.53, "C#1–C#5": 1.02}, "isotopes_in_r²SCAN": [{"change": "¹³C in place of ¹²C at C#1", "wavenumber_cm⁻¹": 687, "shift_cm⁻¹": -1.6}]}, {"r²SCAN_wavenumber_cm⁻¹": 680, "degeneracy": 1, "lies": "in the gap between the host's phonon bands, from 627 to 740 cm⁻¹", "motion": "It's mostly a motion of other atoms, with under a tenth of its kinetic energy on C#1.", "shares_of_its_kinetic_energy": {"C#5": 0.35, "C#2": 0.14, "C#4": 0.08, "C#8": 0.05, "C#1": 0.03, "C#7": 0.03}, "moves_for_a_longest_of_1": {"C#1": "-0.09 0.25 0.16", "C#2": "-0.17 0.51 0.35", "C#3": "0.06 -0.20 0.04", "C#4": "-0.18 -0.08 -0.42", "C#5": "0.24 -0.86 -0.45", "V#6": "0.00 -0.08 0.03", "C#7": "-0.05 0.00 -0.27", "C#8": "0.30 0.12 -0.20"}, "changes_of_bonds_with_those_moves": {"C#1–C#3": -0.3, "C#1–C#4": -0.59, "C#1–C#5": 1.25}, "isotopes_in_r²SCAN": [{"change": "¹³C in place of ¹²C at C#1", "wavenumber_cm⁻¹": 679, "shift_cm⁻¹": -1.0}, {"change": "¹³C in place of ¹²C at C#5", "wavenumber_cm⁻¹": 667, "shift_cm⁻¹": -12.3}]}, {"r²SCAN_wavenumber_cm⁻¹": 678, "degeneracy": 1, "lies": "in the gap between the host's phonon bands, from 627 to 740 cm⁻¹", "motion": "It's mostly a motion of other atoms, with under a tenth of its kinetic energy on C#1.", "shares_of_its_kinetic_energy": {"C#2": 0.27, "C#4": 0.16, "C#7": 0.13, "C#3": 0.1, "C#1": 0.02, "V#6": 0.02}, "moves_for_a_longest_of_1": {"C#1": "-0.20 -0.22 0.00", "C#2": "-0.47 0.42 -0.78", "C#3": "0.02 -0.46 0.41", "C#4": "0.19 -0.04 0.74", "C#5": "0.00 -0.03 0.25", "V#6": "0.07 -0.08 0.10", "C#7": "0.06 0.11 -0.68", "C#8": "0.22 0.11 -0.02"}, "changes_of_bonds_with_those_moves": {"C#1–C#2": 0.37, "C#1–C#3": -0.43, "C#1–C#4": 0.75, "C#1–C#5": -0.26}, "isotopes_in_r²SCAN": [{"change": "¹³C in place of ¹²C at C#1", "wavenumber_cm⁻¹": 677, "shift_cm⁻¹": -0.8}]}], "light_atoms_in_r²SCAN": [{"atom": "C#1", "neighbours_Å": {"C#2": 1.627, "C#3": 1.668, "C#4": 1.68, "C#5": 1.685}, "principal_axes": [{"axis": "-0.86 -0.37 0.35", "force_constant_eV/Å²": 23.2, "own_wavenumber_cm⁻¹": 724, "quartiles_cm⁻¹": [590, 710, 860]}, {"axis": "0.27 0.27 0.93", "force_constant_eV/Å²": 21.0, "own_wavenumber_cm⁻¹": 690, "quartiles_cm⁻¹": [590, 610, 800]}, {"axis": "-0.43 0.89 -0.13", "force_constant_eV/Å²": 20.4, "own_wavenumber_cm⁻¹": 679, "quartiles_cm⁻¹": [590, 610, 790]}]}], "bonds_by_method_with_96_sites_and_one_k_point_Å": {"mean from C#1 to C#2, C#3, C#4 and C#5": {"r²SCAN": 1.667, "HSE06": 1.656, "PBEsol": 1.648, "RPBE": 1.656}}, "host_crystal": {"primitive_cell_Å": ["3.0779 0.0000 0.0000", "-1.5390 2.6655 0.0000", "0.0000 0.0000 10.0772"], "supercell_matrices": {"160 sites": [[0, 4, 0], [2, -1, -1], [-5, -2, 0]], "96 sites": [[4, 2, 0], [-2, 2, 0], [1, 2, 1]]}}, "run_times": ["r²SCAN relaxation, force constants and local modes, in VASP, in the small cell (96 atoms): 7,334 s on 16 vCPUs (AMD EPYC).", "r²SCAN relaxation, force constants and local modes, in VASP, with no result as it passed its time limit: 43,204 s on 16 vCPUs (Intel Xeon).", "r²SCAN relaxation, force constants and local modes, in VASP, in the main cell (160 atoms): 11,448 s on 60 vCPUs (AMD EPYC).", "r²SCAN relaxation and displacements, in VASP, in the small cell (96 atoms): 1,502 s on 16 vCPUs (Intel Xeon).", "HSE06 relaxation and displacements, in VASP, in the small cell (96 atoms): 10,856 s on 32 vCPUs (AMD EPYC).", "PBEsol relaxation and displacements, in VASP, in the small cell (96 atoms): 1,008 s on 16 vCPUs (AMD EPYC).", "RPBE relaxation and displacements, in VASP, in the small cell (96 atoms): 778 s on 16 vCPUs (AMD EPYC).", "r²SCAN single point at another spin, in VASP, in the small cell (96 atoms): 193 s on 16 vCPUs (AMD EPYC)."]}